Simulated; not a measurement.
{"formula": "CaPt6Al12", "space_group": "R-3m", "property": "plasma frequency and Fermi velocity", "method": {"name": "r²SCAN", "program": "The DFT code and BoltzTraP2 26.3.1", "known_error": "In our tests on 28 metals, its plasma frequencies missed the measured ones by 13% in the median and were mostly too high, most of all in the magnets Fe and FeSn, at 1.7 and 2.6 times the measured."}, "notes": ["BoltzTraP2 interpolated the bands from 1335 irreducible k-points. The sums over the Fermi surface are at 300 K, without spin–orbit coupling. The plasma frequency is Drude's, unscreened. All electrons are taken to have one mean free path λ, which isn't calculated. Correlations that make electrons heavier are left out."], "structure": {"cell": {"a": 11.439, "c": 8.543}, "sites": [["Ca", "3a", 0, 0, 0], ["Pt", "18h", 0.1413, 0.8587, 0.5836], ["Al", "18g", 0.3827, 0, 0.5], ["Al", "18h", 0.0861, 0.9139, 0.3156]], "relaxed_in": "r²SCAN", "starting_structure": "a guess, made by putting other elements into a known structure and scaling its cell"}, "values": {"plasma_frequency_eV": 1.77, "rms_fermi_velocity_1e5_m_per_s": 3.87, "resistivity_times_mean_free_path_1e-16_ohm_m2": 66.3, "lowest_plasma_frequency_eV": 1.67, "highest_plasma_frequency_eV": 1.95, "resistivity_times_mean_free_path_along_best_axis_1e-16_ohm_m2": 55.1, "resistivity_times_mean_free_path_along_worst_axis_1e-16_ohm_m2": 73.7}, "ground_state": {"method": "r²SCAN", "program": "dft", "energy_above_hull_meV_per_atom": 102, "magnetic_order": "none"}, "notes_on_the_results": {"notes": ["The plasma frequency is 1.67 eV in the ab plane and 1.95 along c, with a root mean square of 1.77. On their own k-mesh, these sums have 0.14 states per eV and atom at the Fermi level.", "The resistivity times λ is 73.7 × 10⁻¹⁶ Ω m² in the ab plane and 55.1 along c, with a harmonic mean of 66.3."]}, "run_times": {"this_property": ["r²SCAN single point with band energies, 10 runs (19 atoms, 175 k-points): from 9 s (bands at 34 k-points) to 69 s (bands at 668 k-points) on 16 vCPUs (AMD EPYC), summing to 5.3 min.", "BoltzTraP2, band interpolation and Boltzmann transport, 5 runs (19 atoms, 4 bands): from 2 s (34 irreducible k-points) to 9 s (1,335 irreducible k-points) on 4 vCPUs (AMD EPYC), summing to 20 s.", "Together these used 86 vCPU-minutes."]}}